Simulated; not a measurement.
{"what": "One Ar atom of 50 eV hits Si(111), with one OH on each top Si atom, along the normal, as an ion from a plasma would", "aimed_at": "point 1 of an evenly scattered sequence", "series": "Other records change one of the energy, the projectile, the angle, the aim and the surface.", "method": "Born–Oppenheimer dynamics on r²SCAN forces from plane-wave PAW DFT in VASP, at a cutoff of 400 eV, with the PAW files Si_GW, H_GW, O_GW_new and Ar_GW, one k-point off Γ, Gaussian smearing of 0.08 eV and no dipole correction. Our script moved the atoms by velocity Verlet, with a varying time step. The slab was relaxed in r²SCAN, to forces of 0.03 eV/Å, and starts at rest, with no thermal or zero-point motion. The Ar arrives as a neutral atom with 50 eV far from the surface, and stands for an ion that has been neutralised on its way in. The atoms at the slab's back are on weak springs, with friction and a mass of at least 16 daltons, so that they take up the shock as a deep solid would. Atoms over 4.3 Å to the side of the first contact have a weaker friction, which takes up what would have spread sideways, unless the projectile has touched them or they're off their sites. Spin-polarised states are tried as atoms come loose. They're also tried every 70 steps while a bond is broken. From 226 fs on, up to 32 more trials come every four steps while a recoil of B, C, N, O, S, Se, Mo or W that has been torn from its bonds has no moment, or has come back with a high spin (when a lower one is tried), and up to 20 of them every ten steps while a bond is broken and there's no spin. A torn recoil counts as loose. If a trial's state is lower, and the atom or group that gains the moment is loose, that gets the difference back as motion, having been pulled back by too high a state. Otherwise the difference is lost. Whatever comes clear of the slab is taken out of the cell, and its energy is corrected for the rest of its way by calculating it and the slab apart. The run ends 60 fs after the last atom had 1 eV or was on its way out, or at a limit of time or steps. It goes on for up to 510 fs after the hardest collision while a halogen, or a projectile heavier than He, is driven in and most of the energy is potential, since it may then rebound. If a bond has changed, an atom other than H is over 2 Å from its place, or the slab has gained or lost an atom, it's then relaxed with its back held, which is a sudden quench.", "surface": "The slab was cut from the bulk crystal, with 3 bilayers and an H-capped back. The lowest bilayer and its H are held. The best arrangements from annealing with the learned potential PET-MAD-S were at most 0.01 eV lower in DFT. The full, ordered layer is an idealised ending. For this impact it was thickened by 3.1 Å of its crystal. The cell is Si₇₂O₉H₁₈, over 115 Å², and 13.8 Å thick. Here only 27 atoms count as its back, and the rest are free.", "known_errors": "This is one trajectory, and no yield or mean. The first collision changes smoothly with the aim and the energy, but what leaves and what damage stays can change wholly with a shift of a few tenths of an Å, as a real surface's vibrations would bring. The surface is undamaged, where one under a plasma is soon disordered. The electrons stay in their ground state, so an ion's neutralisation energy and any heating of the electrons are left out. Along the part of its path that lies no more than 1 Å outside the slab, Lindhard and Scharff's formula puts the projectile's loss to them at 3.6 eV (7% of its energy), which is only a rough guide for so slow an atom. The usual cells' sizes and frictions were tested with the learned potential NEP89 and a ZBL repulsion, on 780 impacts of Ar at 25 to 75 eV on 13 surfaces, against cells of about 800 to 1,500 atoms, which for the amorphous ones were wider but no deeper. The projectile's fate was the same in 97%, and the energy that it kept differed by a mean 0.4% of the impact's. Where either cell lost an atom off its top, both lost as many in about 70%. The counts of broken bonds differed by 28% of their mean. This sort of impact hasn't been checked against measurements.", "depths": "Depths count down from the host's top, which is the highest atom of its own elements in the slab at rest, outside any loose molecule, and are negative above that. Bonds are judged by distance.", "first_atoms_near_the_line_of_flight_in_r²SCAN": [{"atom": "O", "depth_Å": -1.67, "off_the_line_by_Å": 1.68, "bonded_to": "1 Si and 1 H", "its_shortest_bond_Å": 0.97, "Bader_charge_e": -1.48}, {"atom": "Si", "depth_Å": 0.0, "off_the_line_by_Å": 1.72, "bonded_to": "3 Si and 1 O", "its_shortest_bond_Å": 1.67, "Bader_charge_e": 0.8}, {"atom": "Si", "depth_Å": 0.77, "off_the_line_by_Å": 1.75, "bonded_to": "4 Si", "its_shortest_bond_Å": 2.34}, {"atom": "Si", "depth_Å": 3.13, "off_the_line_by_Å": 1.77, "bonded_to": "4 Si", "its_shortest_bond_Å": 2.35}], "the_hardest_collision": {"about": "The step with the greatest force on the projectile, before anything had left. Its potential energy counts from the slab at rest and the projectile far away, and is a single point in each method on r²SCAN's structures. ", "fs": 54.7, "depth_Å": 2.71, "nearest_atom": "Si", "distance_Å": 1.47, "r²SCAN_force_eV_per_Å": 49.0, "the_projectile's_kinetic_energy_eV": 13.06, "potential_energy_eV": {"r²SCAN": 26.69, "r²SCAN+rVV10": 26.43, "PBEsol": 25.16, "RPBE": 27.4}, "the_methods'_spread": "2.24 eV, which is 4% of the impact's energy"}, "starting_structure": {"about": "36 atoms at and beneath the first contact, relaxed in r²SCAN. All places are in Cartesian Å, with x and y from the aim, and z from the host's top. The line of flight crosses x = y = 0 at z = 4.14.", "cell": [[5.766, 9.986, 0.0], [-11.531, 0.0, 0.0], [0.0, 0.0, 27.8]], "r²SCAN_gap_on_these_k-points_eV": 1.62, "atoms": ["H -0.31 -2.01 2.14", "H -0.30 4.65 2.15", "H 1.60 1.33 2.14", "H -2.21 1.33 2.14", "H 3.53 -2.00 2.14", "H -4.15 -1.99 2.14", "O 1.61 0.48 1.67", "O -2.23 0.48 1.67", "O -0.31 -2.85 1.67", "O -0.31 3.80 1.67", "O 3.53 -2.85 1.67", "O -4.15 -2.84 1.67", "O 3.54 3.81 1.67", "Si 1.61 0.60 0.00", "Si -2.23 0.60 0.00", "Si -0.31 -2.73 0.00", "Si -0.31 3.93 0.00", "Si 3.53 -2.73 0.00", "Si -4.15 -2.73 0.00", "Si 3.53 3.93 0.00", "Si -0.31 1.72 -0.77", "Si 1.61 -1.61 -0.77", "Si -2.23 -1.61 -0.77", "Si 3.53 1.72 -0.77", "Si -4.15 1.72 -0.77", "Si -0.31 -4.94 -0.78", "Si 1.61 5.05 -0.77", "Si -0.31 1.75 -3.13", "Si 1.61 -1.58 -3.12", "Si -2.23 -1.58 -3.12", "Si 3.53 1.75 -3.12", "Si -4.15 1.74 -3.12", "Si -0.31 -0.47 -3.91", "Si 1.61 2.86 -3.91", "Si 3.53 -0.47 -3.91", "Si -2.23 2.86 -3.91"]}, "run_times": ["r²SCAN relaxation in VASP (99 atoms): 453 s on 32 vCPUs (AMD EPYC).", "single points of a free atom or molecule in VASP, in several spin states (r²SCAN), 2 runs (1 atoms): 32 to 36 s each on 16 vCPUs (AMD EPYC, Intel Xeon).", "a leg of a r²SCAN trajectory in VASP, 5 runs (100 atoms): 2,123 to 7,317 s each on 32 vCPUs (AMD EPYC).", "single points in VASP (r²SCAN, r²SCAN+rVV10, PBEsol, RPBE), 2 runs (99 to 100 atoms): 152 to 263 s each on 32 vCPUs (AMD EPYC).", "single points of a free atom or molecule in VASP, in several spin states (r²SCAN, r²SCAN+rVV10, PBEsol, RPBE) (1 atoms): 54 s on 16 vCPUs (AMD EPYC).", "r²SCAN single point in VASP, with Bader's charges by critic2 (99 atoms): 148 s on 32 vCPUs (AMD EPYC)."]}